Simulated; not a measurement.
{"material": "F-43m CdTe(110) on P6₃/mmc InGaO₃(10-12)", "family": "junctions of semiconductors and insulators", "design": {"substrate": "InGaO3", "film": "CdTe", "fit": 1}, "method": "One abrupt interface between two stoichiometric slabs in vacuum, at 0 K, with the film strained to the substrate. Indices are on the axes of each space group's standard setting. Each crystal was relaxed beforehand in r²SCAN+rVV10 in VASP. The learned potential PET-MAD ranked its faces and endings, and with D3 chose the arrangement, and but for magnetic metals and some other magnets set the film's thinning and inner displacements and each slab's far face, which DFT holds as they are. r²SCAN+rVV10 in our DFT code (PAW, 480 eV, dipole correction) relaxed up to 6 Å on each side of the interface, and the same atoms of each slab alone, for up to three pairs of endings. The values are those of the pair with the highest work of separation less the cost of its two cuts, which is the potential's less what the bare slabs gain in DFT. Band edges are those of the unstrained bulk crystals in HSE06, plus any spin–orbit shift from r²SCAN in VASP, lined up by the atoms' potentials in each slab's middle, and followed to the interface along any field there.", "check_against_measurements": {"summary": "The valence offsets were compared with published measurements on 103 pairs, whatever face was measured, and the conduction offsets on 40, many of them derived from measured gaps. They were 0.91 and 0.93 eV off (root mean square). Half of the valence offsets were within 0.38 eV, but 19 missed by over 1 eV, and the worst by 3.9 eV. Sorted afterwards, those with a face that is said to be made neutral by a partly filled plane, or with a warning of a field, did no better than predicting no change, and those with a gap of over 6 eV were about 1.2 eV off. The work and the dipole are unchecked. About a fifth of the library was added after this comparison: most of its magnets, ordered alloys and semimetals, every crystal of over 24 atoms, and those with Pr, Nd or a noble gas.", "properties": {"valence offset": {"bar": "missed, with a mean error in a change of 0.92 eV, against a bar of 0.35 and 1.76 for predicting no change", "least_change_taken_as_resolved": "0.95 eV"}, "conduction offset": {"bar": "missed, with a mean error in a change of 0.70 eV, against a bar of 0.35 and 1.42 for predicting no change", "least_change_taken_as_resolved": "0.95 eV"}}}, "known_limit": "Our DFT code often warns that a k-mesh, which is shifted off Γ, lacks the crystal's symmetry. For 107 bulk crystals with that warning, the HSE06 gaps were within 0.1 eV of VASP's. Its effect on the slabs is untested.", "warnings": ["Nothing tests how far the two crystals would react in time, or whether this interface could be grown. Other faces, endings or oxygen contents can give very different values."], "caution": "Some of these results are doubtful; see the notes after them.", "substrate": {"formula": "InGaO3", "space_group": "P6_3/mmc", "lattice_lengths_A": [3.322, 3.322, 12.027], "face": "(10-12)", "cells_in_the_ending": 1, "outer_planes_before_relaxing": "O₂, GaO at 0.9 Å, In₂ at 1.3 Å, GaO at 1.7 Å (the cut goes through a plane of O₄, and leaves it partly filled, with O₂)", "on_the_relaxed_bare_face": "each element's outermost atom lies at a depth of 0.0 Å for O, 0.9 Å for Ga and 1.0 Å for In", "hse06_gap_eV": 3.3, "r2scan_rvv10_gap_without_spin_orbit_coupling_eV": 2.19, "spin_orbit_coupling_included": true, "bare_ionisation_energy_eV": 9.21, "bare_electron_affinity_eV": 5.92}, "film": {"formula": "CdTe", "space_group": "F-43m", "lattice_lengths_A": [6.527, 6.527, 6.527], "face": "(110)", "cells_in_the_ending": 1, "outer_planes_before_relaxing": "CdTe, CdTe at 2.3 Å", "on_the_relaxed_bare_face": "each element's outermost atom lies at a depth of 0.0 Å for Te and 0.8 Å for Cd", "note": "The lattice lengths are the unstrained crystal's, and the bare levels the strained film's.", "hse06_gap_eV": 1.29, "r2scan_rvv10_gap_without_spin_orbit_coupling_eV": 1.17, "spin_orbit_coupling_included": true, "bare_ionisation_energy_eV": 5.43, "bare_electron_affinity_eV": 4.13}, "fit": "3 cells of CdTe(110) on 2 of InGaO₃(10-12), with [001] along [1-210], in 88.6 Å² and 200 atoms; the film is strained by +1.8% and −3.7% in the plane and +0.5% along its normal", "values": {"valence_offset_eV": 3.0, "conduction_offset_eV": 0.99, "work_of_separation_J_per_m2": 0.63, "shortest_distance_across_A": 2.18, "interface_dipole_eV": -0.79, "alignment": "staggered (type II), with the lower conduction edge in InGaO₃ and the higher valence edge in CdTe"}, "standard_errors": {}, "definitions": {"valence_offset_eV": "The film's valence edge less the substrate's.", "conduction_offset_eV": "The film's conduction edge less the substrate's.", "work_of_separation_J_per_m2": "The energy to part the interface into two relaxed slabs, with the film still strained.", "shortest_distance_across_A": "The shortest distance between an atom of the substrate and one of the film.", "interface_dipole_eV": "How far joining raises the film's levels against the substrate's, from where a common vacuum level puts them."}, "search": ["the learned potential PET-MAD, with D3's dispersion, relaxed 32 placings, and has a work of separation of 0.76 J/m² for this one", "InGaO₃ ends, before relaxing and in one cell of its face, in O₂, GaO at 0.9 Å, In₂ at 1.3 Å, GaO at 1.7 Å (the cut goes through a plane of O₄, and leaves it partly filled, with O₂)", "CdTe ends, before relaxing and in one cell of its face, in CdTe, CdTe at 2.3 Å"], "other_endings": [], "bonding": "shortest distance across 2.18 Å (Cd–O, the film's atom first); contacts within 1.17 times their covalent radii and 0.7 Å of both atoms' shortest: Cd–O 2.3 per nm² at 2.18–2.33 Å, Te–In 1.1 per nm² at 3.01 Å", "structure": {"cell_A": [[6.643, 0.0, 0.0], [0.0, 13.332, 0.0], [0.0, 0.0, 53.76]], "symbols": "O O Ga O In In O Ga O O O O Ga O In In O Ga O O O O Ga O In In O Ga O O O O Ga O In In O Ga O O O O Ga O In In O Ga O O O O Ga O In In O Ga O O O O Ga O In In O Ga O O O O Ga O In In O Ga O O O O Ga O In In O Ga O O O O Ga O In In O Ga O O O O Ga O In In O Ga O O O O Ga O In In O Ga O O O O Ga O In In O Ga O O O O Ga O In In O Ga O O Cd Te Cd Te Cd Te Cd Te Cd Te Cd Te Cd Te Cd Te Cd Te Cd Te Cd Te Cd Te Cd Te Cd Te Cd Te Cd Te Cd Te Cd Te Cd Te Cd Te Cd Te Cd Te Cd Te Cd Te Cd Te Cd Te Cd Te Cd Te Cd Te Cd Te", "substrate_atoms": 140, "positions_from_the_learned_potential_A": [[1.64, 6.36, 6.53], [1.66, 2.35, 6.81], [0.0, 2.12, 7.48], [6.64, 10.96, 7.3], [6.63, 5.93, 7.57], [1.66, 12.19, 7.95], [6.64, 0.28, 8.13], [0.0, 9.48, 8.42], [6.64, 7.76, 9.0], [0.0, 3.12, 9.12], [1.66, 10.02, 9.18], [1.67, 5.36, 9.09], [1.66, 3.62, 9.92], [1.66, 12.45, 10.1], [1.66, 7.05, 10.37], [0.0, 0.51, 10.4], [1.66, 1.82, 10.8], [1.66, 10.68, 10.96], [1.66, 8.87, 11.65], [1.66, 4.42, 11.69], [0.0, 11.05, 11.75], [3.32, 6.61, 11.69], [3.32, 4.83, 12.56], [0.0, 0.34, 12.58], [0.0, 8.37, 12.99], [1.66, 1.7, 12.99], [3.32, 3.06, 13.4], [0.0, 11.91, 13.43], [0.0, 10.14, 14.27], [0.0, 5.65, 14.29], [1.66, 12.32, 14.29], [1.66, 7.83, 14.31], [1.66, 6.07, 15.16], [1.66, 1.58, 15.18], [1.66, 9.61, 15.59], [0.0, 2.94, 15.59], [1.66, 4.3, 16.0], [1.66, 13.15, 16.02], [1.66, 11.38, 16.86], [1.66, 6.9, 16.89], [0.0, 0.23, 16.89], [3.32, 9.07, 16.91], [3.32, 7.31, 17.75], [0.0, 2.82, 17.77], [0.0, 10.85, 18.18], [1.66, 4.18, 18.18], [3.32, 5.55, 18.59], [0.0, 1.06, 18.61], [6.63, 12.6, 19.53], [6.62, 8.15, 19.47], [1.66, 1.49, 19.46], [1.66, 10.34, 19.53], [1.65, 8.58, 20.25], [1.67, 4.1, 20.45], [1.65, 12.09, 20.81], [6.63, 5.49, 20.75], [1.64, 6.83, 21.09], [1.64, 2.31, 21.16], [1.6, 0.52, 21.95], [1.65, 9.33, 22.03], [0.03, 2.62, 22.16], [3.29, 11.6, 22.31], [3.32, 9.83, 22.89], [0.07, 5.54, 23.03], [0.01, 0.21, 23.42], [1.63, 7.05, 23.2], [3.23, 8.22, 23.9], [0.05, 3.79, 23.67], [1.74, 3.5, 24.42], [1.68, 0.03, 24.63], [4.96, 6.36, 6.53], [4.99, 2.35, 6.81], [3.32, 2.12, 7.48], [3.32, 10.96, 7.3], [3.31, 5.93, 7.57], [4.98, 12.19, 7.95], [3.32, 0.28, 8.13], [3.32, 9.48, 8.42], [3.32, 7.76, 9.0], [3.32, 3.12, 9.12], [4.98, 10.02, 9.18], [4.99, 5.36, 9.09], [4.98, 3.62, 9.92], [4.98, 12.45, 10.1], [4.98, 7.05, 10.37], [3.32, 0.51, 10.4], [4.98, 1.82, 10.8], [4.98, 10.68, 10.96], [4.98, 8.87, 11.65], [4.98, 4.42, 11.69], [3.32, 11.05, 11.75], [6.64, 6.61, 11.69], [6.64, 4.83, 12.56], [3.32, 0.34, 12.58], [3.32, 8.37, 12.99], [4.98, 1.7, 12.99], [6.64, 3.06, 13.4], [3.32, 11.91, 13.43], [3.32, 10.14, 14.27], [3.32, 5.65, 14.29], [4.98, 12.32, 14.29], [4.98, 7.83, 14.31], [4.98, 6.07, 15.16], [4.98, 1.58, 15.18], [4.98, 9.61, 15.59], [3.32, 2.94, 15.59], [4.98, 4.3, 16.0], [4.98, 13.15, 16.02], [4.98, 11.38, 16.86], [4.98, 6.9, 16.89], [3.32, 0.23, 16.89], [6.64, 9.07, 16.91], [6.64, 7.31, 17.75], [3.32, 2.82, 17.77], [3.32, 10.85, 18.18], [4.98, 4.18, 18.18], [6.64, 5.55, 18.59], [3.32, 1.06, 18.61], [3.32, 12.61, 19.53], [3.33, 8.12, 19.48], [4.99, 1.49, 19.5], [4.98, 10.33, 19.54], [4.97, 8.56, 20.3], [4.98, 4.1, 20.47], [4.98, 12.07, 20.82], [3.34, 5.54, 20.72], [5.0, 6.84, 21.26], [5.02, 2.3, 21.21], [5.02, 0.48, 22.03], [4.93, 9.38, 22.03], [3.31, 2.52, 22.13], [6.63, 11.56, 22.38], [6.6, 9.77, 22.83], [3.25, 5.55, 22.94], [3.27, 0.3, 23.29], [4.98, 6.89, 23.49], [6.63, 8.24, 23.88], [3.37, 3.79, 23.53], [5.01, 3.51, 24.26], [4.9, 0.65, 24.65], [6.46, 1.56, 46.38], [1.21, 12.67, 47.23], [2.58, 12.67, 44.79], [4.32, 1.56, 44.64], [5.99, 1.55, 42.38], [1.06, 12.66, 42.38], [2.67, 12.66, 40.06], [4.38, 1.55, 40.06], [5.99, 1.55, 37.74], [1.06, 12.66, 37.74], [2.67, 12.66, 35.42], [4.38, 1.55, 35.42], [5.99, 1.55, 33.11], [1.06, 12.66, 33.11], [2.67, 12.66, 30.79], [4.38, 1.55, 30.79], [6.18, 1.53, 28.63], [0.92, 12.49, 28.63], [2.5, 12.47, 26.43], [4.36, 1.32, 26.51], [6.46, 6.01, 46.38], [1.21, 3.78, 47.23], [2.58, 3.79, 44.79], [4.32, 6.01, 44.64], [5.99, 5.99, 42.38], [1.06, 3.77, 42.38], [2.67, 3.77, 40.06], [4.38, 5.99, 40.06], [5.99, 5.99, 37.74], [1.06, 3.77, 37.74], [2.67, 3.77, 35.42], [4.38, 5.99, 35.42], [5.99, 5.99, 33.11], [1.06, 3.77, 33.11], [2.67, 3.77, 30.79], [4.38, 5.99, 30.79], [6.03, 6.15, 28.52], [1.01, 3.85, 28.54], [2.76, 3.65, 26.45], [4.4, 5.99, 26.24], [6.46, 10.45, 46.38], [1.21, 8.23, 47.23], [2.58, 8.23, 44.79], [4.32, 10.45, 44.64], [5.99, 10.44, 42.38], [1.06, 8.21, 42.38], [2.67, 8.21, 40.06], [4.38, 10.44, 40.06], [5.99, 10.44, 37.74], [1.06, 8.21, 37.74], [2.67, 8.21, 35.42], [4.38, 10.44, 35.42], [5.99, 10.44, 33.11], [1.06, 8.21, 33.11], [2.67, 8.21, 30.79], [4.38, 10.44, 30.79], [5.75, 10.35, 28.33], [1.11, 8.34, 28.36], [3.1, 8.45, 26.37], [4.57, 10.71, 25.73]], "relaxed_positions_A": [[1.64, 6.36, 6.53], [1.66, 2.35, 6.81], [0.0, 2.12, 7.48], [6.64, 10.96, 7.3], [6.63, 5.93, 7.57], [1.66, 12.19, 7.95], [6.64, 0.28, 8.13], [0.0, 9.48, 8.42], [6.64, 7.76, 9.0], [0.0, 3.12, 9.12], [1.66, 10.02, 9.18], [1.67, 5.36, 9.09], [1.66, 3.62, 9.92], [1.66, 12.45, 10.1], [1.66, 7.05, 10.37], [0.0, 0.51, 10.4], [1.66, 1.82, 10.8], [1.66, 10.68, 10.96], [1.66, 8.87, 11.65], [1.66, 4.42, 11.69], [0.0, 11.05, 11.75], [3.32, 6.61, 11.69], [3.32, 4.83, 12.56], [0.0, 0.34, 12.58], [0.0, 8.37, 12.99], [1.66, 1.7, 12.99], [3.32, 3.06, 13.4], [0.0, 11.91, 13.43], [0.0, 10.14, 14.27], [0.0, 5.65, 14.29], [1.66, 12.32, 14.29], [1.66, 7.83, 14.31], [1.66, 6.07, 15.16], [1.66, 1.58, 15.18], [1.66, 9.61, 15.59], [0.0, 2.94, 15.59], [1.66, 4.3, 16.0], [1.66, 13.15, 16.02], [1.66, 11.38, 16.86], [1.66, 6.9, 16.89], [0.0, 0.23, 16.89], [3.32, 9.07, 16.91], [3.32, 7.31, 17.75], [0.0, 2.82, 17.77], [0.0, 10.85, 18.18], [1.66, 4.18, 18.18], [3.32, 5.55, 18.59], [0.0, 1.06, 18.61], [6.65, 12.61, 19.48], [6.63, 8.16, 19.44], [1.66, 1.47, 19.46], [1.66, 10.33, 19.5], [1.66, 8.55, 20.24], [1.67, 4.08, 20.39], [1.67, 12.12, 20.8], [6.63, 5.45, 20.78], [1.65, 6.8, 21.07], [1.67, 2.27, 21.21], [1.67, 0.51, 22.03], [1.67, 9.27, 22.0], [0.04, 2.7, 22.08], [3.3, 11.51, 22.19], [3.34, 9.78, 22.85], [0.06, 5.56, 23.04], [0.05, -0.01, 23.46], [1.65, 7.02, 23.21], [3.28, 8.2, 23.8], [0.04, 3.77, 23.65], [1.68, 3.52, 24.45], [1.71, -0.31, 24.6], [4.96, 6.36, 6.53], [4.99, 2.35, 6.81], [3.32, 2.12, 7.48], [3.32, 10.96, 7.3], [3.31, 5.93, 7.57], [4.98, 12.19, 7.95], [3.32, 0.28, 8.13], [3.32, 9.48, 8.42], [3.32, 7.76, 9.0], [3.32, 3.12, 9.12], [4.98, 10.02, 9.18], [4.99, 5.36, 9.09], [4.98, 3.62, 9.92], [4.98, 12.45, 10.1], [4.98, 7.05, 10.37], [3.32, 0.51, 10.4], [4.98, 1.82, 10.8], [4.98, 10.68, 10.96], [4.98, 8.87, 11.65], [4.98, 4.42, 11.69], [3.32, 11.05, 11.75], [6.64, 6.61, 11.69], [6.64, 4.83, 12.56], [3.32, 0.34, 12.58], [3.32, 8.37, 12.99], [4.98, 1.7, 12.99], [6.64, 3.06, 13.4], [3.32, 11.91, 13.43], [3.32, 10.14, 14.27], [3.32, 5.65, 14.29], [4.98, 12.32, 14.29], [4.98, 7.83, 14.31], [4.98, 6.07, 15.16], [4.98, 1.58, 15.18], [4.98, 9.61, 15.59], [3.32, 2.94, 15.59], [4.98, 4.3, 16.0], [4.98, 13.15, 16.02], [4.98, 11.38, 16.86], [4.98, 6.9, 16.89], [3.32, 0.23, 16.89], [6.64, 9.07, 16.91], [6.64, 7.31, 17.75], [3.32, 2.82, 17.77], [3.32, 10.85, 18.18], [4.98, 4.18, 18.18], [6.64, 5.55, 18.59], [3.32, 1.06, 18.61], [3.33, 12.61, 19.48], [3.33, 8.14, 19.44], [4.98, 1.5, 19.45], [4.98, 10.32, 19.5], [4.98, 8.52, 20.29], [4.99, 4.07, 20.4], [4.99, 12.08, 20.81], [3.33, 5.46, 20.77], [4.99, 6.81, 21.22], [5.0, 2.28, 21.23], [5.01, 0.52, 21.98], [4.97, 9.36, 21.97], [3.32, 2.66, 22.09], [6.68, 11.48, 22.19], [6.63, 9.72, 22.76], [3.25, 5.51, 22.96], [3.4, 0.05, 23.47], [4.96, 6.86, 23.53], [6.64, 8.23, 23.86], [3.34, 3.75, 23.64], [5.02, 3.56, 24.26], [5.06, -0.5, 24.5], [5.96, 1.73, 46.59], [0.71, 12.84, 47.43], [2.08, 12.84, 45.0], [3.82, 1.73, 44.85], [5.48, 1.71, 42.59], [0.56, 12.82, 42.58], [2.16, 12.82, 40.27], [3.88, 1.71, 40.27], [5.48, 1.71, 37.95], [0.56, 12.82, 37.95], [2.16, 12.82, 35.63], [3.88, 1.71, 35.63], [5.48, 1.71, 33.31], [0.56, 12.82, 33.31], [2.16, 12.82, 30.99], [3.88, 1.71, 30.99], [5.52, 1.7, 28.71], [0.5, 12.76, 28.74], [2.32, 12.74, 26.67], [3.99, 1.62, 26.45], [5.96, 6.17, 46.59], [0.71, 3.95, 47.43], [2.08, 3.95, 45.0], [3.82, 6.17, 44.85], [5.48, 6.16, 42.59], [0.56, 3.93, 42.58], [2.16, 3.93, 40.27], [3.88, 6.16, 40.27], [5.48, 6.16, 37.95], [0.56, 3.93, 37.95], [2.16, 3.93, 35.63], [3.88, 6.16, 35.63], [5.48, 6.16, 33.31], [0.56, 3.93, 33.31], [2.16, 3.93, 30.99], [3.88, 6.16, 30.99], [5.48, 6.24, 28.68], [0.5, 3.99, 28.75], [2.29, 3.71, 26.7], [4.01, 6.05, 26.27], [5.96, 10.61, 46.59], [0.71, 8.39, 47.43], [2.08, 8.39, 45.0], [3.82, 10.61, 44.85], [5.48, 10.6, 42.59], [0.56, 8.38, 42.58], [2.16, 8.38, 40.27], [3.88, 10.6, 40.27], [5.48, 10.6, 37.95], [0.56, 8.38, 37.95], [2.16, 8.38, 35.63], [3.88, 10.6, 35.63], [5.48, 10.6, 33.31], [0.56, 8.38, 33.31], [2.16, 8.38, 30.99], [3.88, 10.6, 30.99], [5.36, 10.61, 28.55], [0.56, 8.43, 28.65], [2.65, 8.41, 26.81], [4.06, 10.58, 26.02]], "largest_force_eV_per_A": 0.029}, "notes_on_the_results": {"warnings": ["Alone, the slab of InGaO₃ has states deep in its gap, as a face that isn't fully reconstructed does. Its bare levels, the dipole and the work may therefore be far from a real surface's, and so may the line-up where the crystals hardly bond."]}, "run_times": ["structure search with the learned potential PET-MAD and D3 (200 atoms): 584 s on 16 vCPUs (AMD EPYC).", "r²SCAN+rVV10 potentials and edges of a bulk crystal in our DFT code, 2 runs (2 to 10 atoms): 4 to 6 s each on 16 vCPUs (AMD EPYC).", "HSE06 band edges of a bulk crystal in our DFT code, 2 runs (2 to 10 atoms): 8 to 9 s each on 16 vCPUs (AMD EPYC).", "r²SCAN+rVV10 relaxation of a slab in our DFT code, 4 runs (60 to 200 atoms): 79 to 3,631 s each on 16 vCPUs (AMD EPYC).", "r²SCAN+rVV10 single point of a slab in our DFT code, 3 runs (60 to 200 atoms): 50 to 399 s each on 16 vCPUs (AMD EPYC, Intel Xeon)."]}